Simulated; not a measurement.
{"reaction": "MoH2Cp2 + Si(OH)4 → MoH2(OSi(OH)3)Cp + CpH", "site": "Si(OH)4 stands for a silanol, in a model with no Si–H. The surface is silica.", "what": "Exchange. It breaks Mo–C and H–O, and makes Mo–O and H–C.", "abbreviations": {"CpH": "cyclopentadiene, C5H6", "Cp": "cyclopentadienyl, C5H5"}, "about": "In area-selective deposition, unwanted growth often starts at a few sites or flaws of the surface that should stay bare. This is one first reaction at such a site, of a precursor, a fragment of one, an inhibitor, a co-reactant or a by-product. The second reactant is a small molecule that stands for one site of a surface, and its other groups only cap the bonds that would go on into the solid. It's free in the gas, so it lacks the solid's stiffness, crowding and neighbouring sites, and a cap that bends round and binds can set a value or a trend. Each molecule is taken as a monomer, though some dimerise, as many of Al's do. The entropies and rates are those of two free molecules, so they don't give a chance of sticking to a surface. The reaction was listed by rule, so the same pair may react faster in another way, and its molecules may never have been made. A complex may be held by a cap, and needn't be the lowest. Formulas show which atoms were joined at the start, and no multiple bonds.", "method": {"program": "PySCF 2.15.1, in Gaussian basis sets with density fitting. Elements beyond Kr have scalar-relativistic core potentials, and lighter ones no relativity.", "search": "The learned potential OrbMol-v2 searched each molecule's shapes, conformers and spins. It sought the path from random guesses with the bonds half made, and by drawing the free molecules together, and followed each saddle down on both sides. Isomers of one complex are taken to interconvert freely.", "structures": "The lowest few forms of each molecule and the lowest path's saddles were relaxed in ωB97X-D3(BJ), in def2-TZVP with def2-SVP on C and H. So were that path's intermediates, and the reactants' complex and the deepest one where the potential binds them by over 34 kJ/mol, in one whole spin. That functional also gave the harmonic vibrations (by finite differences), the dipoles, the Mayer bond orders and the Hirshfeld charges, whose free atoms are spherical, spin-restricted Hartree–Fock ones.", "energies": "Single points on those structures in def2-TZVPD, with no counterpoise correction. ωB97M-V is the main method, and each molecule has the spin that is lowest in it. Open shells are unrestricted, and so is a singlet saddle, pair's complex or molecule with a partly filled d shell, where ωB97X-D3(BJ) finds that lower. Those states were tested for stability only in that functional, from which the others start. The d⁰ molecules of Cr, Ru and Os were tested too, unless a doubt says otherwise, but are taken as open shells only where all four functionals prefer that by 8 kJ/mol or more, since exact exchange favours it. Other singlet molecules are restricted and untested. r²SCAN has no exact exchange, and usually puts barriers too low. Spin–orbit coupling is left out, but for the levels of free O, OH and halogen atoms, which are from separate first-order PBE0 runs in our DFT code.", "thermal_terms": "Ideal gases at 1 bar, of rigid rotors with unscaled harmonic vibrations, each in one conformer. The entropy of modes under about 100 cm⁻¹ is damped by Grimme's formula. All the methods share these terms.", "rates": "Transition-state theory from the free reactants over each saddle, with Eckart's tunnelling. That is in series with their meeting, as hard spheres 5 Å across, and with the products' parting, by detailed balance with such a meeting (or for a single product, with its falling apart at kT/h). They're forward rates, in the limit of high pressure, with any complex in a steady state. An error of 10 kJ/mol changes one eightfold at 300 °C. The shared entropies' error can be tenfold too, and isn't in the spread."}, "known_errors": ["Against measurements on small molecules, ωB97M-V missed three of our five marks. Its reaction enthalpies are off by 7 kJ/mol on average (8%) in 27 cases with no transition metal, which passed, and by 20 (24%) in 14 with one, which missed. Its 16 rates of abstraction are off threefold on average, which passed. Its 12 other rates are off twentyfold, and their changes between like cases by 106%, which missed. The worst are its only two of transition metals: Ti(NMe2)4 with NH3 is ten million times too slow, for no known reason, and Fe(CO)4 with H2, which changes spin, 20,000 times too fast. Its 20 activation energies are off by 7 kJ/mol (42%), which missed. In that order CCSD(T), which lacks that Ti case, is off by 6%, 16%, elevenfold, eightfold and 21%. Four more cases have no calculated rate. Nearly all the rates are of silanes and germanes, and none is of Mo, W, Ru, Rh or Ir, nor of an exchange between centres, a silylation, an addition to an oxo or a transfer of O.", "In 47 random cases with a rate, most of them small, a separate search from other random starts gave one over ten times higher in 1 (2%), by 300,000 times, and over ten times lower in 2.", "DFT refines only the potential's lowest saddle for a stage, unless that fails. ", "No site's model was checked against a measurement on a surface. So a small difference between two sites may be chance."], "molecules": {"MoH2Cp2": {"spin": "singlet", "reacting_bonds": ["Mo–C 2.22 Å, order 0.54; summed over that group's 5 donor atoms, 2.41"], "charges_e": ["Mo +0.35"], "dipole_D": 1.38, "symmetry_number": 2}, "Si(OH)4": {"spin": "singlet", "reacting_bonds": ["H–O 0.96 Å, order 0.94"], "dipole_D": 0.01, "symmetry_number": 2}, "MoH2(OSi(OH)3)Cp": {"spin": "singlet", "reacting_bonds": ["Mo–O 1.85 Å, order 0.88"], "charges_e": ["Mo +0.51"], "dipole_D": 2.49, "symmetry_number": 1}, "CpH": {"spin": "singlet", "reacting_bonds": ["H–C 1.11 Å, order 0.92"], "dipole_D": 0.49, "symmetry_number": 2}}, "reaction_enthalpy_at_298_K_kJ_mol": {"ωB97M-V": 137.0, "PW6B95-D3(BJ)": 145.0, "PBE0-D3(BJ)": 144.5, "r²SCAN-D4": 127.8, "range": "17.2 kJ/mol, 12% of their mean size", "signs": "agree"}, "of_which_zero_point_kJ_mol": -5.7, "reaction_entropy_at_298_K_J_mol_K": 34.8, "ωB97M-V_reaction_free_energy_at_1_bar_kJ_mol": {"100 °C": 124.8, "200 °C": 122.5, "300 °C": 120.4, "400 °C": 118.5}, "paths": [{"whole_spin": "singlet", "tries": 248, "path": "The lowest found. A lower one may exist.", "stages": [{"saddle_between": "the reactants' complex and the products' complex, by descents on the potential, whose saddle is like this one", "imaginary_mode_cm-1": "1373i", "enthalpy_over_the_free_reactants_at_298_K_kJ_mol": {"ωB97M-V": 158.8, "PW6B95-D3(BJ)": 155.2, "PBE0-D3(BJ)": 141.6, "r²SCAN-D4": 121.1, "range": "37.7 kJ/mol, 26% of their mean size", "signs": "agree"}, "of_which_zero_point_kJ_mol": -6.7, "entropy_at_298_K_J_mol_K": -181.6, "parting": ["Mo–C 2.17 Å, order 0.64; summed over that group's 5 donor atoms, 1.98", "H–O 1.24 Å, order 0.36"], "forming": ["Mo–O 2.13 Å, order 0.41", "H–C 1.35 Å, order 0.54"], "charge_on_the_first_reactants_atoms_e": 0.18, "structure_Å": "Mo 0.00 0.00 0.00; C 0.02 -1.89 1.31; H -0.47 -1.99 2.27; C 1.35 -1.44 1.09; H 2.05 -1.12 1.86; C 1.62 -1.52 -0.32; H 2.55 -1.25 -0.81; C 0.45 -2.03 -0.96; H 0.30 -2.15 -2.03; C -0.53 -2.24 0.04; H -1.54 -2.61 -0.15; C 1.73 1.58 -0.12; H 2.75 1.22 -0.21; C 0.99 1.58 1.11; H 1.33 1.34 2.11; C -0.23 2.32 0.79; H -1.06 2.49 1.48; C -0.05 3.01 -0.42; H -0.77 3.71 -0.84; C 1.15 2.59 -1.06; H 1.74 3.22 -1.73; H -1.68 -0.13 -0.25; H -0.83 0.07 1.43; O -1.71 -1.10 -3.12; H -2.35 -1.31 -3.81; Si -1.46 0.51 -2.90; O -2.72 1.31 -2.22; H -2.79 1.15 -1.27; O -0.10 0.65 -2.03; H 0.49 1.74 -1.89; O -1.31 1.19 -4.39; H -1.68 2.07 -4.48"}], "lowest_complexes_found": [{"what": "the reactants' complex", "enthalpy_over_the_free_reactants_at_298_K_kJ_mol": {"ωB97M-V": -38.9, "PW6B95-D3(BJ)": -37.2, "PBE0-D3(BJ)": -40.6, "r²SCAN-D4": -38.4, "range": "3.4 kJ/mol, 9% of their mean size", "signs": "agree"}, "entropy_at_298_K_J_mol_K": -156.9, "parting": ["Mo–C 2.23 Å, order 0.54; summed over that group's 5 donor atoms, 2.46", "H–O 0.98 Å, order 0.87"], "forming": ["Mo–O 3.69 Å, order 0.00", "H–C 2.76 Å, order 0.00"], "charge_on_the_first_reactants_atoms_e": 0.07}]}], "rates": {"°C": [100, 200, 300, 400], "log10_rate_constant_cm3_per_molecule_and_s": {"ωB97M-V": [-37.7, -33.1, -30.1, -27.9], "PW6B95-D3(BJ)": [-37.3, -32.8, -29.8, -27.7], "PBE0-D3(BJ)": [-35.9, -31.6, -28.8, -26.8], "r²SCAN-D4": [-33.0, -29.3, -26.9, -25.2], "range": [4.7, 3.8, 3.2, 2.7]}, "ωB97M-V_log10_chance_per_collision": [-28.1, -23.6, -20.6, -18.5], "ωB97M-V_limited_at_300_°C_by": "a saddle", "ωB97M-V_tunnelling_factor_at_the_highest_saddle": [3.3, 2.1, 1.6, 1.4]}, "doubts": ["Some of these results are doubtful; see the notes after them."], "notes_on_the_results": {"doubts": ["On the potential the singlet saddle's descent towards the reactants stops in a strained form, about 121 kJ/mol over them. The way between the two wasn't sought, so the barrier may be higher."]}, "run_times": ["search over shapes, conformers and spins, with the learned potential OrbMol-v2, 4 runs (9 to 23 atoms): 20 to 268 s each on 4 vCPUs (AMD EPYC, Intel Xeon).", "ωB97X-D3(BJ) relaxations and vibrations, and single points in four functionals, in PySCF, 2 runs (9 to 23 atoms): 128 to 2,501 s each on 8 vCPUs (AMD EPYC).", "ωB97X-D3(BJ) relaxations and vibrations, and single points in four functionals, in PySCF (21 atoms): 3,029 s on 16 vCPUs (AMD EPYC).", "ωB97X-D3(BJ) relaxations and vibrations, and single points in four functionals, in PySCF (11 atoms): 154 s on 4 vCPUs (AMD EPYC).", "search for a reaction's path, with the learned potential OrbMol-v2, 2 runs (32 atoms): 1,749 to 2,355 s each on 16 vCPUs (AMD EPYC, Intel Xeon).", "ωB97X-D3(BJ) saddle search and vibrations, and single points in four functionals, in PySCF (32 atoms): 10,132 s on 16 vCPUs (AMD EPYC).", "ωB97X-D3(BJ) relaxation of a complex, its vibrations, and single points in four functionals, in PySCF (32 atoms): 6,541 s on 16 vCPUs (AMD EPYC).", "search for forms with a further donor on the metal, with the learned potential OrbMol-v2 (21 atoms): 66 s on 8 vCPUs (AMD EPYC)."]}